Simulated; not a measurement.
{"material": "P6₃mc CdSe(11-20) on C2/c BiVO₄(010)", "family": "junctions of semiconductors and insulators", "design": {"substrate": "BiVO4", "film": "CdSe", "fit": 1}, "method": "One abrupt interface between two stoichiometric slabs in vacuum, at 0 K, with the film strained to the substrate. Indices are on the axes of each space group's standard setting. Each crystal was relaxed beforehand in r²SCAN+rVV10 in VASP. The learned potential PET-MAD ranked its faces and endings, and with D3 chose the arrangement, and but for magnetic metals and some other magnets set the film's thinning and inner displacements and each slab's far face, which DFT holds as they are. r²SCAN+rVV10 in our DFT code (PAW, 480 eV, dipole correction) relaxed up to 6 Å on each side of the interface, and the same atoms of each slab alone, for up to three pairs of endings. The values are those of the pair with the highest work of separation less the cost of its two cuts, which is the potential's less what the bare slabs gain in DFT. Band edges are those of the unstrained bulk crystals in HSE06, plus any spin–orbit shift, lined up by the atoms' potentials in each slab's middle, and followed to the interface along any field there. The spin–orbit shifts of BiVO₄ are HSE06's own, on that build. They're how far the whole zone's edges move, against the mean potential, when the coupling is turned on. The spin–orbit shifts of CdSe are from r²SCAN in VASP.", "check_against_measurements": {"summary": "The valence offsets were compared with published measurements on 103 pairs, whatever face was measured, and the conduction offsets on 40, many of them derived from measured gaps. They were 0.91 and 0.93 eV off (root mean square). Half of the valence offsets were within 0.38 eV, but 19 missed by over 1 eV, and the worst by 3.9 eV. Sorted afterwards, those with a face that is said to be made neutral by a partly filled plane, or with a warning of a field, did no better than predicting no change, and those with a gap of over 6 eV were about 1.2 eV off. The work and the dipole are unchecked. About a fifth of the library was added after this comparison: most of its magnets, ordered alloys and semimetals, every crystal of over 24 atoms, and those with Pr, Nd or a noble gas.", "properties": {"valence offset": {"bar": "missed, with a mean error in a change of 0.92 eV, against a bar of 0.35 and 1.76 for predicting no change", "least_change_taken_as_resolved": "0.95 eV"}, "conduction offset": {"bar": "missed, with a mean error in a change of 0.70 eV, against a bar of 0.35 and 1.42 for predicting no change", "least_change_taken_as_resolved": "0.95 eV"}}}, "known_limit": "Our DFT code often warns that a k-mesh, which is shifted off Γ, lacks the crystal's symmetry. For 107 bulk crystals with that warning, the HSE06 gaps were within 0.1 eV of VASP's. Its effect on the slabs is untested.", "warnings": ["Nothing tests how far the two crystals would react in time, or whether this interface could be grown. Other faces, endings or oxygen contents can give very different values."], "caution": "Some of these results are doubtful; see the notes after them.", "substrate": {"formula": "BiVO4", "space_group": "C2/c", "lattice_lengths_A": [7.231, 11.564, 5.11], "face": "(010)", "cells_in_the_ending": 1, "outer_planes_before_relaxing": "O₂, BiV at 0.9 Å, O₂ at 1.8 Å, O₂ at 2.9 Å", "on_the_relaxed_bare_face": "each element's outermost atom lies at a depth of 0.0 Å for O, 1.0 Å for V and 1.0 Å for Bi", "hse06_gap_eV": 3.01, "r2scan_rvv10_gap_without_spin_orbit_coupling_eV": 2.34, "spin_orbit_coupling_included": true, "bare_ionisation_energy_eV": 7.89, "bare_electron_affinity_eV": 4.88}, "film": {"formula": "CdSe", "space_group": "P6_3mc", "lattice_lengths_A": [4.328, 4.328, 7.049], "face": "(11-20)", "cells_in_the_ending": 1, "outer_planes_before_relaxing": "Cd₂Se₂, Cd₂Se₂ at 2.2 Å", "on_the_relaxed_bare_face": "each element's outermost atom lies at a depth of 0.0 Å for Se and 0.7 Å for Cd", "note": "The lattice lengths are the unstrained crystal's, and the bare levels the strained film's.", "hse06_gap_eV": 1.46, "r2scan_rvv10_gap_without_spin_orbit_coupling_eV": 1.08, "spin_orbit_coupling_included": true, "bare_ionisation_energy_eV": 6.12, "bare_electron_affinity_eV": 4.66}, "fit": "1 cell of CdSe(11-20) on 2 of BiVO₄(010), with [1-100] along [100], in 52.3 Å² and 140 atoms; the film is strained by +2.6% and −3.5% in the plane and +0.8% along its normal", "values": {"valence_offset_eV": 1.35, "conduction_offset_eV": -0.2, "work_of_separation_J_per_m2": 0.62, "shortest_distance_across_A": 2.3, "interface_dipole_eV": -0.42, "alignment": "straddling (type I), with the lower conduction edge in CdSe and the higher valence edge in CdSe"}, "standard_errors": {}, "definitions": {"valence_offset_eV": "The film's valence edge less the substrate's.", "conduction_offset_eV": "The film's conduction edge less the substrate's.", "work_of_separation_J_per_m2": "The energy to part the interface into two relaxed slabs, with the film still strained.", "shortest_distance_across_A": "The shortest distance between an atom of the substrate and one of the film.", "interface_dipole_eV": "How far joining raises the film's levels against the substrate's, from where a common vacuum level puts them."}, "search": ["the learned potential PET-MAD, with D3's dispersion, relaxed 32 placings of 2 pairs of endings, and has a work of separation of 0.64 J/m² for this one", "BiVO₄ ends, before relaxing and in one cell of its face, in O₂, BiV at 0.9 Å, O₂ at 1.8 Å, O₂ at 2.9 Å", "CdSe ends, before relaxing and in one cell of its face, in Cd₂Se₂, Cd₂Se₂ at 2.2 Å"], "other_endings": ["in the same DFT with BiVO₄ ending in another arrangement of the same planes, which ranks 0.00 J/m² behind: valence offset +1.35 eV, conduction offset −0.20 eV, dipole −0.43 eV and work of separation 0.63 J/m², with a bare ionisation energy of 7.90 eV for BiVO₄ and Cd–O nearest across (its joined cell's furthest atom, of Cd, moved 0.37 Å)", "another pair of endings ties with the first, in this ranking or in the potential's alone, so its values could have come first"], "bonding": "shortest distance across 2.30 Å (Cd–O, the film's atom first); contacts within 1.17 times their covalent radii and 0.7 Å of both atoms' shortest: Cd–O 3.8 per nm² at 2.30 Å, Se–Bi 3.8 per nm² at 3.04–3.08 Å", "structure": {"cell_A": [[-5.109, 5.118, 0.0], [-5.112, -5.118, 0.0], [0.0, 0.0, 60.48]], "symbols": "O O Bi V O O O O V Bi O O O O Bi V O O O O V Bi O O O O Bi V O O O O V Bi O O O O Bi V O O O O V Bi O O O O Bi V O O O O V Bi O O O O Bi V O O O O V Bi O O O O Bi V O O O O V Bi O O O O Bi V O O O O V Bi O O Cd Cd Se Se Cd Cd Se Se Cd Cd Se Se Cd Cd Se Se Cd Cd Se Se Cd Cd Se Se Cd Cd Se Se Cd Cd Se Se Cd Cd Se Se Cd Cd Se Se Cd Cd Se Se", "substrate_atoms": 96, "positions_from_the_learned_potential_A": [[-3.09, 1.14, 7.26], [-4.59, 3.98, 7.26], [-6.38, -2.56, 8.23], [-3.83, 0.0, 8.2], [-5.15, 0.83, 9.1], [-7.62, -0.83, 9.08], [-2.53, 1.8, 10.04], [-5.13, 3.32, 10.04], [-3.83, 2.56, 10.94], [-6.39, -0.0, 10.94], [-4.52, 1.33, 11.88], [-8.26, -1.32, 11.88], [-5.68, -1.29, 12.99], [-1.99, 1.29, 12.99], [-3.83, 0.0, 13.9], [-6.39, -2.56, 13.91], [-7.67, -1.84, 14.82], [-5.11, -3.28, 14.82], [-5.11, -0.72, 15.86], [-2.55, 0.72, 15.86], [-6.39, -0.0, 16.78], [-3.83, 2.56, 16.78], [-7.1, -1.27, 17.7], [-5.68, -3.85, 17.7], [-3.12, 1.27, 18.77], [-4.54, 3.85, 18.77], [-6.39, -2.56, 19.69], [-3.83, 0.0, 19.69], [-5.11, 0.72, 20.61], [-7.67, -0.72, 20.61], [-2.55, 1.84, 21.65], [-5.11, 3.28, 21.65], [-3.83, 2.56, 22.56], [-6.39, -0.0, 22.57], [-4.55, 1.29, 23.48], [-8.23, -1.29, 23.48], [-5.68, -1.3, 24.6], [-1.97, 1.31, 24.56], [-3.81, 0.01, 25.48], [-6.38, -2.57, 25.5], [-7.67, -1.8, 26.41], [-5.11, -3.29, 26.41], [-4.95, -0.76, 27.47], [-2.51, 0.8, 27.37], [-6.39, -0.02, 28.24], [-3.78, 2.61, 28.26], [-7.14, -1.26, 29.09], [-5.82, -4.04, 29.42], [-8.2, 1.14, 7.26], [-4.6, -1.14, 7.26], [-6.38, 2.56, 8.23], [-8.95, 0.0, 8.2], [-5.15, -4.29, 9.1], [-2.51, -0.83, 9.08], [-7.64, 1.8, 10.04], [-5.13, -1.8, 10.04], [-3.83, -2.56, 10.94], [-1.28, -0.0, 10.94], [-4.52, -3.79, 11.88], [-3.15, -1.32, 11.88], [-5.67, 3.83, 12.99], [-7.1, 1.29, 12.99], [-8.94, 0.0, 13.9], [-6.39, 2.56, 13.91], [-2.56, -1.84, 14.82], [-5.11, 1.84, 14.82], [-5.11, 4.39, 15.86], [-7.66, 0.72, 15.86], [-1.28, -0.0, 16.78], [-3.83, -2.56, 16.78], [-1.99, -1.27, 17.7], [-5.67, 1.27, 17.7], [-8.23, 1.27, 18.77], [-4.55, -1.27, 18.77], [-6.39, 2.56, 19.69], [-8.94, 0.0, 19.69], [-5.11, -4.39, 20.61], [-2.56, -0.72, 20.61], [-7.67, 1.84, 21.65], [-5.11, -1.84, 21.65], [-3.83, -2.56, 22.56], [-1.28, -0.0, 22.57], [-4.55, -3.83, 23.48], [-3.12, -1.29, 23.48], [-5.7, 3.8, 24.6], [-7.1, 1.3, 24.56], [-8.94, 0.02, 25.49], [-6.4, 2.54, 25.5], [-2.56, -1.8, 26.42], [-5.11, 1.81, 26.41], [-4.97, 4.38, 27.49], [-7.62, 0.8, 27.32], [-1.28, -0.03, 28.31], [-3.77, -2.5, 28.29], [-2.04, -1.27, 29.13], [-5.83, 1.11, 29.34], [-6.42, -2.92, 52.54], [-4.98, 0.76, 52.53], [-4.31, -1.63, 53.22], [-3.7, 2.87, 53.22], [-8.97, -0.93, 50.96], [-2.99, -1.79, 50.96], [-7.0, 0.92, 50.87], [-1.15, 0.18, 50.87], [-6.39, -3.47, 48.67], [-5.53, 0.79, 48.67], [-4.47, -1.63, 48.74], [-3.69, 2.72, 48.73], [-8.96, -0.94, 46.54], [-3.01, -1.78, 46.53], [-7.06, 0.93, 46.54], [-1.14, 0.13, 46.54], [-6.4, -3.5, 44.35], [-5.56, 0.78, 44.35], [-4.5, -1.63, 44.35], [-3.7, 2.69, 44.35], [-8.96, -0.94, 42.17], [-3.01, -1.78, 42.17], [-7.06, 0.93, 42.17], [-1.14, 0.13, 42.17], [-6.4, -3.5, 39.99], [-5.56, 0.78, 39.99], [-4.5, -1.63, 39.99], [-3.7, 2.69, 39.99], [-8.96, -0.94, 37.81], [-3.01, -1.78, 37.81], [-7.06, 0.93, 37.81], [-1.14, 0.13, 37.81], [-6.4, -3.49, 35.62], [-5.54, 0.76, 35.64], [-4.48, -1.65, 35.63], [-3.71, 2.68, 35.65], [-9.0, -0.9, 33.49], [-2.97, -1.78, 33.43], [-7.06, 0.9, 33.49], [-1.17, 0.17, 33.44], [-6.47, -3.21, 31.44], [-5.33, 0.69, 31.53], [-4.38, -1.69, 31.24], [-3.8, 2.77, 31.31]], "relaxed_positions_A": [[-3.09, 1.14, 7.26], [-4.59, 3.98, 7.26], [-6.38, -2.56, 8.23], [-3.83, 0.0, 8.2], [-5.15, 0.83, 9.1], [-7.62, -0.83, 9.08], [-2.53, 1.8, 10.04], [-5.13, 3.32, 10.04], [-3.83, 2.56, 10.94], [-6.39, -0.0, 10.94], [-4.52, 1.33, 11.88], [-8.26, -1.32, 11.88], [-5.68, -1.29, 12.99], [-1.99, 1.29, 12.99], [-3.83, 0.0, 13.9], [-6.39, -2.56, 13.91], [-7.67, -1.84, 14.82], [-5.11, -3.28, 14.82], [-5.11, -0.72, 15.86], [-2.55, 0.72, 15.86], [-6.39, 0.0, 16.78], [-3.83, 2.56, 16.78], [-7.1, -1.27, 17.7], [-5.68, -3.85, 17.7], [-3.12, 1.27, 18.77], [-4.54, 3.85, 18.77], [-6.39, -2.56, 19.69], [-3.83, 0.0, 19.69], [-5.11, 0.72, 20.61], [-7.67, -0.72, 20.61], [-2.55, 1.84, 21.65], [-5.11, 3.28, 21.65], [-3.83, 2.56, 22.56], [-6.39, 0.0, 22.57], [-4.55, 1.29, 23.48], [-8.23, -1.29, 23.48], [-5.68, -1.3, 24.58], [-1.97, 1.29, 24.55], [-3.8, 0.0, 25.5], [-6.38, -2.57, 25.49], [-7.66, -1.81, 26.4], [-5.1, -3.28, 26.41], [-4.92, -0.75, 27.51], [-2.49, 0.8, 27.36], [-6.39, -0.02, 28.24], [-3.78, 2.61, 28.28], [-7.15, -1.26, 29.07], [-5.82, -4.01, 29.42], [-8.2, 1.14, 7.26], [-4.6, -1.14, 7.26], [-6.38, 2.56, 8.23], [-8.95, 0.0, 8.2], [-5.15, -4.29, 9.1], [-2.51, -0.83, 9.08], [-7.64, 1.8, 10.04], [-5.13, -1.8, 10.04], [-3.83, -2.56, 10.94], [-1.28, -0.0, 10.94], [-4.52, -3.79, 11.88], [-3.15, -1.32, 11.88], [-5.67, 3.83, 12.99], [-7.1, 1.29, 12.99], [-8.94, 0.0, 13.9], [-6.39, 2.56, 13.91], [-2.56, -1.84, 14.82], [-5.11, 1.84, 14.82], [-5.11, 4.39, 15.86], [-7.66, 0.72, 15.86], [-1.28, 0.0, 16.78], [-3.83, -2.56, 16.78], [-1.99, -1.27, 17.7], [-5.67, 1.27, 17.7], [-8.23, 1.27, 18.77], [-4.55, -1.27, 18.77], [-6.39, 2.56, 19.69], [-8.94, 0.0, 19.69], [-5.11, -4.39, 20.61], [-2.56, -0.72, 20.61], [-7.67, 1.84, 21.65], [-5.11, -1.84, 21.65], [-3.83, -2.56, 22.56], [-1.28, 0.0, 22.57], [-4.55, -3.83, 23.48], [-3.12, -1.29, 23.48], [-5.7, 3.79, 24.58], [-7.11, 1.3, 24.54], [-8.92, 0.02, 25.5], [-6.39, 2.53, 25.5], [-2.55, -1.81, 26.42], [-5.1, 1.81, 26.4], [-4.95, 4.38, 27.51], [-7.6, 0.79, 27.29], [-1.27, -0.02, 28.31], [-3.76, -2.47, 28.33], [-2.04, -1.26, 29.14], [-5.88, 1.12, 29.35], [-6.45, -2.91, 52.55], [-5.0, 0.76, 52.54], [-4.34, -1.63, 53.23], [-3.72, 2.88, 53.24], [-8.99, -0.92, 50.97], [-3.02, -1.79, 50.97], [-7.03, 0.92, 50.88], [-1.18, 0.18, 50.88], [-6.42, -3.47, 48.69], [-5.55, 0.79, 48.68], [-4.49, -1.63, 48.75], [-3.72, 2.72, 48.75], [-8.99, -0.94, 46.55], [-3.04, -1.78, 46.55], [-7.08, 0.93, 46.55], [-1.17, 0.13, 46.55], [-6.43, -3.5, 44.36], [-5.59, 0.78, 44.36], [-4.53, -1.63, 44.36], [-3.73, 2.69, 44.36], [-8.99, -0.94, 42.18], [-3.04, -1.78, 42.18], [-7.08, 0.93, 42.18], [-1.17, 0.13, 42.18], [-6.43, -3.5, 40.0], [-5.59, 0.78, 40.0], [-4.53, -1.63, 40.0], [-3.73, 2.69, 40.0], [-8.99, -0.94, 37.82], [-3.04, -1.78, 37.82], [-7.08, 0.93, 37.82], [-1.17, 0.13, 37.82], [-6.42, -3.49, 35.65], [-5.57, 0.76, 35.67], [-4.5, -1.65, 35.62], [-3.73, 2.68, 35.65], [-9.02, -0.89, 33.52], [-2.98, -1.78, 33.45], [-7.08, 0.9, 33.5], [-1.2, 0.17, 33.45], [-6.48, -3.21, 31.46], [-5.36, 0.72, 31.55], [-4.39, -1.67, 31.24], [-3.81, 2.79, 31.32]], "largest_force_eV_per_A": 0.057}, "notes_on_the_results": {"warnings": ["The comparison with measurements had no search of the whole zone, and took every spin–orbit shift from r²SCAN, so it doesn't test how the edges of BiVO₄ are found here."]}, "run_times": ["structure search with the learned potential PET-MAD and D3 (140 atoms): 274 s on 16 vCPUs (Intel Xeon).", "r²SCAN+rVV10 potentials and edges of a bulk crystal in our DFT code, 2 runs (4 to 12 atoms): 6 to 7 s each on 16 vCPUs (AMD EPYC).", "HSE06 band edges of a bulk crystal in our DFT code, 2 runs (4 to 12 atoms): 14 to 26 s each on 16 vCPUs (AMD EPYC, Intel Xeon).", "r²SCAN+rVV10 relaxation of a slab in our DFT code, 5 runs (44 to 140 atoms): 21 to 375 s each on 16 vCPUs (AMD EPYC).", "r²SCAN+rVV10 single point of a slab in our DFT code, 5 runs (44 to 140 atoms): 77 to 300 s each on 16 vCPUs (AMD EPYC).", "HSE06 band edges of BiVO₄, at listed points and over the zone, in our DFT code (12 atoms): 19 s on 16 vCPUs (AMD EPYC).", "HSE06 band edges of BiVO₄ over the zone, without and with spin–orbit coupling, each started from r²SCAN, in our DFT code (12 atoms): 292 s on 16 vCPUs (Intel Xeon).", "HSE06 band edges of CdSe, at listed points and over the zone, in our DFT code (4 atoms): 12 s on 16 vCPUs (Intel Xeon)."]}